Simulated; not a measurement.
{"series": "Thermal ALD from MoO2I2 and Si2H6", "what_changes": "the film or its face", "about": "These values are gathered from the members' own records, and the series may have further members that aren't given here. A pair of members is compared in the methods that have both. The methods disagree on it if two put it in opposite orders, each by more than any stated margin, and it's otherwise too close to tell if one is within that margin. Signs are counted likewise. A percentage is null where the mean size is within the margin. Agreement between methods doesn't show that they're right.", "quantities": [{"quantity": "the lowest temperature at which the film grows, limited or not, in K", "methods_and_checks": ["Our own mean-field simulations of thermal ALD on one face of the film, every 25 °C from 50 to 650 °C, with rate constants from plane-wave DFT: rev-vdW-DF2's structures and vibrations, and each functional's single points. Doses are 10 Pa of the precursor for 2 s and 100 Pa of each co-reactant for 10 s. optB88-vdW is close kin to rev-vdW-DF2, and RPBE has no dispersion, which can give a molecule a false barrier to landing. The model has only the film's own surface and buries free carbon only where a quantity says so, so it can miss the decomposition that ends a real window. It assumes that by-products never return, so that an uphill cycle can run, that a dose of Si or B limits itself, and that just one layer of a compound film can react in a cycle, and mixes freely. It also assumes that H and a co-reactant's own species don't crowd the precursor's, though in DFT's layers they do. Many windows rest on that, so a note gives rev-vdW-DF2's value with shared crowding where it differs. Each cycle has its own list of steps, whose choice can change a carbon-bearing precursor's growth hundreds of times, and decide whether there is any. A full layer can jam, since a step's products need their whole size in it, which can give a false lack of growth. Growth can be very sensitive to those sizes: making one residue 7% smaller cut one cycle's a hundredfold, and giving fragments that differ only in H their own sizes, in place of one, moved some onsets by over 200 K, in several functionals alike. Growth counts as the film's where it's near its composition, the precursor doesn't go on depositing with its residues, and no one foreign solid stays favoured, with over one atom a nm² of its foreign elements on the face, through all the doses (in unlimited growth, the precursor's) of the last cycle, or of most of the last ones where they swing. One usually is after some dose, so a real film may be impure. Growth doesn't count as self-limited where a longer dose of the precursor, or of a co-reactant with Al or Zn, was found to raise the deposit steeply, to several layers. All four functionals put every checked deposition from a halide, a carbonyl or RuO4 too far uphill, by about half of its enthalpy's mean size, so a lack of growth, or etching, may be false even where they agree. This model missed our pass mark against published processes (70% of each outcome right, and temperatures within 50 K, better than guessing their median and 75% in order). So did an earlier version, whose cases guided its changes. It ran at its own doses, on flat faces, and is fitted to no case, but wasn't built blind to any. Growth counted, self-limited or not, at any temperature that the paper tried, unless one foreign solid stayed favoured. The figures are rev-vdW-DF2's. Its new cases are too few for a pass. Of 6 processes that grew the metal, it grew it in 3, but all of those are just old cases with one more dose. In 6 that grew an oxide or a nitride, it grew no metal, but nothing else either. For 7 precursors, its temperatures of decomposition were a mean 219 K from the published ones (42% of the absolute temperature; +162 K with its sign), or 120 K (23%; +40 K) if their carbon can become graphite, against 85 K for guessing their median. Many of the published ones are only upper bounds, and one is disputed. On the old cases, which are no test of the changes, it grew the metal in 19 of the 24 that did (RPBE in 4, and rev-vdW-DF2 in 2 if every adsorbate crowds every other), and wrongly in 3 of the 11 that didn't. It was off by 78 K (16%; +58 K) in 18 lowest reported temperatures of growth, against 47 K for guessing, and by 267 K (50%; +255 K) in 8 of decomposition, or 126 K (24%; +37 K) with graphite, against 86 K. Temperatures outside 50 to 650 °C count as those ends, and without graphite 9 of the 15 precursors didn't decompose below 650 °C. Most of the processes that grew the metal burn the ligands of Ru, Rh or Ir, and none confirms the model's growth from a chloride, or of a silicide or an aluminide. The model also missed our pass mark on published processes for Co, Cu, Ni, Pt, W and four nitrides, with no silicide or aluminide among them. They were listed beforehand, but the model was then changed after runs on closely related cycles, and a few weren't calculated. In rev-vdW-DF2 it grew the metal in 13 of 15 that did (7 if every adsorbate crowds every other, and 4 in RPBE), though two of those were only a Cu precursor's own decomposition. The count stayed at 13 until more of nitrogen's steps were added, which made it 14, but that came after these results had been seen, so the gain is no test. It grew the metal in just 2 of 12 more that had been set aside as poorer tests. It grew a conducting nitride in 2 of 10 that did, and only from 450 °C. Of 28 that gave an oxide, another nitride or nothing, it wrongly grew the conductor in 11 (4 with that crowding), and nothing in 14. With O₂ or O₃ as the only co-reactant, all 12 processes of Co, Cu, Ni and W really gave oxides, but it gave the metal in 7. It was off by a mean 122 K (23% of the absolute temperature; +89 K with its sign) in 11 lowest reported temperatures of growth, most of all on the nitrides, against 79 K for guessing their median. In 11 temperatures of decomposition, many only bounds and none on Cu or Ni, it was off by 264 K (51%; +264 K), or 135 K (26%; +84 K) with graphite, against 66 K. Those figures count as 650 °C the 2 that didn't grow below that, and the 7 that didn't decompose (1 with graphite)."], "members": [{"member": "Mo(110)", "note": "None up to 923 K in rev-vdW-DF2, r²SCAN+rVV10 and optB88-vdW. The cycles already deposit from 848 K in rev-vdW-DF2 (solid MoSi2), 873 K in optB88-vdW (solid SiO2) and 723 K in RPBE (solid SiO2), and only the favouring of that solid keeps this from counting. How much of it would form wasn't calculated. SiO leaves as fast as its vapour pressure in the model allows at 550 to 650 °C in rev-vdW-DF2; 550 to 650 °C in optB88-vdW; 425 to 550 °C in RPBE. That rate is an upper bound, and the pressure can be several powers of ten off, so any etching, onset or end of growth there is unsure. In rev-vdW-DF2 MoO2I2's dose is over 10,000 times its vapour pressure at 50 to 75 °C, so it would probably just condense there. The model doesn't let it, so any growth there may be false. Near or below the simulated amounts of O*, DFT's layers rebuild the face or react, so their saturation is unsure, and a real face may go on reacting.", "RPBE": 823.0}, {"member": "Mo(111)", "note": "None up to 923 K in rev-vdW-DF2, r²SCAN+rVV10 and optB88-vdW. The cycles already deposit from 898 K in optB88-vdW (solid SiO2) and 723 K in RPBE (solid SiO2), and only the favouring of that solid keeps this from counting. How much of it would form wasn't calculated. MoO2I or MoO3 or SiO leaves as fast as its vapour pressure in the model allows at 550 to 650 °C in rev-vdW-DF2; 525 to 650 °C in optB88-vdW; 425 to 550 °C in RPBE. That rate is an upper bound, and the pressure can be several powers of ten off, so any etching, onset or end of growth there is unsure. In rev-vdW-DF2 MoO2I2's dose is over 10,000 times its vapour pressure at 50 to 75 °C, so it would probably just condense there. The model doesn't let it, so any growth there may be false. In rev-vdW-DF2 at 225 to 650 °C the cycles leave over 1.5 units of adsorbed oxide on each nm². Its crowding is from DFT's layers, which from 5 or 6 units a nm² are two storeys of linked oxide, so a real face may go on oxidising. Those curves are unsure among O*, and any oxyhalides keep their footprints. ", "RPBE": 823.0}, {"member": "Mo(321)", "note": "None up to 923 K in rev-vdW-DF2, r²SCAN+rVV10 and optB88-vdW. The cycles already deposit from 848 K in rev-vdW-DF2 (solid SiO2), 873 K in optB88-vdW (solid SiO2) and 723 K in RPBE (solid SiO2), and only the favouring of that solid keeps this from counting. How much of it would form wasn't calculated. In the model all sites are alike, and each fragment and top has the best place that was found, so on this face every site can act as the step's edge, and the terraces have no paths of their own. MoO3 or SiO leaves as fast as its vapour pressure in the model allows at 550 to 650 °C in rev-vdW-DF2; 550 to 650 °C in optB88-vdW; 425 to 525 °C in RPBE. That rate is an upper bound, and the pressure can be several powers of ten off, so any etching, onset or end of growth there is unsure. In rev-vdW-DF2 MoO2I2's dose is over 10,000 times its vapour pressure at 50 to 75 °C, so it would probably just condense there. The model doesn't let it, so any growth there may be false. Near or below the simulated amounts of O*, DFT's layers rebuild the face or react, so their saturation is unsure, and a real face may go on reacting.", "RPBE": 798.0}]}, {"quantity": "the lowest temperature at which the precursor by itself goes on depositing its metal, or a carbide, nitride, oxide or phosphide of it, in K", "methods_and_checks": ["Our own mean-field simulations of thermal ALD on one face of the film, every 25 °C from 50 to 650 °C, with rate constants from plane-wave DFT: rev-vdW-DF2's structures and vibrations, and each functional's single points. Doses are 10 Pa of the precursor for 2 s and 100 Pa of each co-reactant for 10 s. optB88-vdW is close kin to rev-vdW-DF2, and RPBE has no dispersion, which can give a molecule a false barrier to landing. The model has only the film's own surface and buries free carbon only where a quantity says so, so it can miss the decomposition that ends a real window. It assumes that by-products never return, so that an uphill cycle can run, that a dose of Si or B limits itself, and that just one layer of a compound film can react in a cycle, and mixes freely. It also assumes that H and a co-reactant's own species don't crowd the precursor's, though in DFT's layers they do. Many windows rest on that, so a note gives rev-vdW-DF2's value with shared crowding where it differs. Each cycle has its own list of steps, whose choice can change a carbon-bearing precursor's growth hundreds of times, and decide whether there is any. A full layer can jam, since a step's products need their whole size in it, which can give a false lack of growth. Growth can be very sensitive to those sizes: making one residue 7% smaller cut one cycle's a hundredfold, and giving fragments that differ only in H their own sizes, in place of one, moved some onsets by over 200 K, in several functionals alike. Growth counts as the film's where it's near its composition, the precursor doesn't go on depositing with its residues, and no one foreign solid stays favoured, with over one atom a nm² of its foreign elements on the face, through all the doses (in unlimited growth, the precursor's) of the last cycle, or of most of the last ones where they swing. One usually is after some dose, so a real film may be impure. Growth doesn't count as self-limited where a longer dose of the precursor, or of a co-reactant with Al or Zn, was found to raise the deposit steeply, to several layers. All four functionals put every checked deposition from a halide, a carbonyl or RuO4 too far uphill, by about half of its enthalpy's mean size, so a lack of growth, or etching, may be false even where they agree. This model missed our pass mark against published processes (70% of each outcome right, and temperatures within 50 K, better than guessing their median and 75% in order). So did an earlier version, whose cases guided its changes. It ran at its own doses, on flat faces, and is fitted to no case, but wasn't built blind to any. Growth counted, self-limited or not, at any temperature that the paper tried, unless one foreign solid stayed favoured. The figures are rev-vdW-DF2's. Its new cases are too few for a pass. Of 6 processes that grew the metal, it grew it in 3, but all of those are just old cases with one more dose. In 6 that grew an oxide or a nitride, it grew no metal, but nothing else either. For 7 precursors, its temperatures of decomposition were a mean 219 K from the published ones (42% of the absolute temperature; +162 K with its sign), or 120 K (23%; +40 K) if their carbon can become graphite, against 85 K for guessing their median. Many of the published ones are only upper bounds, and one is disputed. On the old cases, which are no test of the changes, it grew the metal in 19 of the 24 that did (RPBE in 4, and rev-vdW-DF2 in 2 if every adsorbate crowds every other), and wrongly in 3 of the 11 that didn't. It was off by 78 K (16%; +58 K) in 18 lowest reported temperatures of growth, against 47 K for guessing, and by 267 K (50%; +255 K) in 8 of decomposition, or 126 K (24%; +37 K) with graphite, against 86 K. Temperatures outside 50 to 650 °C count as those ends, and without graphite 9 of the 15 precursors didn't decompose below 650 °C. Most of the processes that grew the metal burn the ligands of Ru, Rh or Ir, and none confirms the model's growth from a chloride, or of a silicide or an aluminide. The model also missed our pass mark on published processes for Co, Cu, Ni, Pt, W and four nitrides, with no silicide or aluminide among them. They were listed beforehand, but the model was then changed after runs on closely related cycles, and a few weren't calculated. In rev-vdW-DF2 it grew the metal in 13 of 15 that did (7 if every adsorbate crowds every other, and 4 in RPBE), though two of those were only a Cu precursor's own decomposition. The count stayed at 13 until more of nitrogen's steps were added, which made it 14, but that came after these results had been seen, so the gain is no test. It grew the metal in just 2 of 12 more that had been set aside as poorer tests. It grew a conducting nitride in 2 of 10 that did, and only from 450 °C. Of 28 that gave an oxide, another nitride or nothing, it wrongly grew the conductor in 11 (4 with that crowding), and nothing in 14. With O₂ or O₃ as the only co-reactant, all 12 processes of Co, Cu, Ni and W really gave oxides, but it gave the metal in 7. It was off by a mean 122 K (23% of the absolute temperature; +89 K with its sign) in 11 lowest reported temperatures of growth, most of all on the nitrides, against 79 K for guessing their median. In 11 temperatures of decomposition, many only bounds and none on Cu or Ni, it was off by 264 K (51%; +264 K), or 135 K (26%; +84 K) with graphite, against 66 K. Those figures count as 650 °C the 2 that didn't grow below that, and the 7 that didn't decompose (1 with graphite)."], "members": [{"member": "Mo(110)", "note": "None up to 923 K in rev-vdW-DF2, r²SCAN+rVV10, optB88-vdW and RPBE. In rev-vdW-DF2 MoO2I2's dose is over 10,000 times its vapour pressure at 50 to 75 °C, so it would probably just condense there. The model doesn't let it, so any growth there may be false. Near or below the simulated amounts of O*, DFT's layers rebuild the face or react, so their saturation is unsure, and a real face may go on reacting."}, {"member": "Mo(111)", "note": "None up to 923 K in RPBE. MoO2I or MoO3 leaves as fast as its vapour pressure in the model allows at 550 and 650 °C in rev-vdW-DF2; 550 to 650 °C in optB88-vdW. That rate is an upper bound, and the pressure can be several powers of ten off, so any etching, onset or end of growth there is unsure. In rev-vdW-DF2 MoO2I2's dose is over 10,000 times its vapour pressure at 50 to 75 °C, so it would probably just condense there. The model doesn't let it, so any growth there may be false. In rev-vdW-DF2 at 225 to 650 °C the cycles leave over 1.5 units of adsorbed oxide on each nm². Its crowding is from DFT's layers, which from 5 or 6 units a nm² are two storeys of linked oxide, so a real face may go on oxidising. Those curves are unsure among O*, and any oxyhalides keep their footprints. ", "rev-vdW-DF2": 523.0, "r²SCAN+rVV10": 573.0, "optB88-vdW": 498.0}, {"member": "Mo(321)", "note": "None up to 923 K in r²SCAN+rVV10 and RPBE. In RPBE it may lie at a temperature above 673 K whose equations couldn't be integrated. In the model all sites are alike, and each fragment and top has the best place that was found, so on this face every site can act as the step's edge, and the terraces have no paths of their own. MoO3 leaves as fast as its vapour pressure in the model allows at 650 °C in rev-vdW-DF2. That rate is an upper bound, and the pressure can be several powers of ten off, so any etching, onset or end of growth there is unsure. In rev-vdW-DF2 MoO2I2's dose is over 10,000 times its vapour pressure at 50 to 75 °C, so it would probably just condense there. The model doesn't let it, so any growth there may be false. Near or below the simulated amounts of O*, DFT's layers rebuild the face or react, so their saturation is unsure, and a real face may go on reacting.", "rev-vdW-DF2": 523.0, "optB88-vdW": 523.0}], "agreement": {"margin": 25.0, "all methods": {"on_each_member's_sign": {"agree": 2, "disagree": 0}, "on_each_pair's_order": {"agree": 0, "disagree": 0, "too_close_to_tell": 1}}, "optB88-vdW against rev-vdW-DF2": {"on_each_member's_sign": {"agree": 2, "disagree": 0}, "on_each_pair's_order": {"agree": 0, "disagree": 0, "too_close_to_tell": 1}, "mean_difference": -12.5, "mean_absolute_difference_as_percent_of_the_mean_size": 2.4, "mean_absolute_difference_in_changes_between_members_as_percent_of_their_mean_size": null}}}, {"quantity": "the width of the film's window of self-limited growth up to 400 °C, in K (25 for each temperature in it)", "methods_and_checks": ["Our own mean-field simulations of thermal ALD on one face of the film, every 25 °C from 50 to 650 °C, with rate constants from plane-wave DFT: rev-vdW-DF2's structures and vibrations, and each functional's single points. Doses are 10 Pa of the precursor for 2 s and 100 Pa of each co-reactant for 10 s. optB88-vdW is close kin to rev-vdW-DF2, and RPBE has no dispersion, which can give a molecule a false barrier to landing. The model has only the film's own surface and buries free carbon only where a quantity says so, so it can miss the decomposition that ends a real window. It assumes that by-products never return, so that an uphill cycle can run, that a dose of Si or B limits itself, and that just one layer of a compound film can react in a cycle, and mixes freely. It also assumes that H and a co-reactant's own species don't crowd the precursor's, though in DFT's layers they do. Many windows rest on that, so a note gives rev-vdW-DF2's value with shared crowding where it differs. Each cycle has its own list of steps, whose choice can change a carbon-bearing precursor's growth hundreds of times, and decide whether there is any. A full layer can jam, since a step's products need their whole size in it, which can give a false lack of growth. Growth can be very sensitive to those sizes: making one residue 7% smaller cut one cycle's a hundredfold, and giving fragments that differ only in H their own sizes, in place of one, moved some onsets by over 200 K, in several functionals alike. Growth counts as the film's where it's near its composition, the precursor doesn't go on depositing with its residues, and no one foreign solid stays favoured, with over one atom a nm² of its foreign elements on the face, through all the doses (in unlimited growth, the precursor's) of the last cycle, or of most of the last ones where they swing. One usually is after some dose, so a real film may be impure. Growth doesn't count as self-limited where a longer dose of the precursor, or of a co-reactant with Al or Zn, was found to raise the deposit steeply, to several layers. All four functionals put every checked deposition from a halide, a carbonyl or RuO4 too far uphill, by about half of its enthalpy's mean size, so a lack of growth, or etching, may be false even where they agree. This model missed our pass mark against published processes (70% of each outcome right, and temperatures within 50 K, better than guessing their median and 75% in order). So did an earlier version, whose cases guided its changes. It ran at its own doses, on flat faces, and is fitted to no case, but wasn't built blind to any. Growth counted, self-limited or not, at any temperature that the paper tried, unless one foreign solid stayed favoured. The figures are rev-vdW-DF2's. Its new cases are too few for a pass. Of 6 processes that grew the metal, it grew it in 3, but all of those are just old cases with one more dose. In 6 that grew an oxide or a nitride, it grew no metal, but nothing else either. For 7 precursors, its temperatures of decomposition were a mean 219 K from the published ones (42% of the absolute temperature; +162 K with its sign), or 120 K (23%; +40 K) if their carbon can become graphite, against 85 K for guessing their median. Many of the published ones are only upper bounds, and one is disputed. On the old cases, which are no test of the changes, it grew the metal in 19 of the 24 that did (RPBE in 4, and rev-vdW-DF2 in 2 if every adsorbate crowds every other), and wrongly in 3 of the 11 that didn't. It was off by 78 K (16%; +58 K) in 18 lowest reported temperatures of growth, against 47 K for guessing, and by 267 K (50%; +255 K) in 8 of decomposition, or 126 K (24%; +37 K) with graphite, against 86 K. Temperatures outside 50 to 650 °C count as those ends, and without graphite 9 of the 15 precursors didn't decompose below 650 °C. Most of the processes that grew the metal burn the ligands of Ru, Rh or Ir, and none confirms the model's growth from a chloride, or of a silicide or an aluminide. The model also missed our pass mark on published processes for Co, Cu, Ni, Pt, W and four nitrides, with no silicide or aluminide among them. They were listed beforehand, but the model was then changed after runs on closely related cycles, and a few weren't calculated. In rev-vdW-DF2 it grew the metal in 13 of 15 that did (7 if every adsorbate crowds every other, and 4 in RPBE), though two of those were only a Cu precursor's own decomposition. The count stayed at 13 until more of nitrogen's steps were added, which made it 14, but that came after these results had been seen, so the gain is no test. It grew the metal in just 2 of 12 more that had been set aside as poorer tests. It grew a conducting nitride in 2 of 10 that did, and only from 450 °C. Of 28 that gave an oxide, another nitride or nothing, it wrongly grew the conductor in 11 (4 with that crowding), and nothing in 14. With O₂ or O₃ as the only co-reactant, all 12 processes of Co, Cu, Ni and W really gave oxides, but it gave the metal in 7. It was off by a mean 122 K (23% of the absolute temperature; +89 K with its sign) in 11 lowest reported temperatures of growth, most of all on the nitrides, against 79 K for guessing their median. In 11 temperatures of decomposition, many only bounds and none on Cu or Ni, it was off by 264 K (51%; +264 K), or 135 K (26%; +84 K) with graphite, against 66 K. Those figures count as 650 °C the 2 that didn't grow below that, and the 7 that didn't decompose (1 with graphite)."], "members": [{"member": "Mo(110)", "note": "SiO leaves as fast as its vapour pressure in the model allows at 550 to 650 °C in rev-vdW-DF2; 550 to 650 °C in optB88-vdW; 425 to 550 °C in RPBE. That rate is an upper bound, and the pressure can be several powers of ten off, so any etching, onset or end of growth there is unsure. In rev-vdW-DF2 MoO2I2's dose is over 10,000 times its vapour pressure at 50 to 75 °C, so it would probably just condense there. The model doesn't let it, so any growth there may be false. Near or below the simulated amounts of O*, DFT's layers rebuild the face or react, so their saturation is unsure, and a real face may go on reacting.", "rev-vdW-DF2": 0.0, "r²SCAN+rVV10": 0.0, "optB88-vdW": 0.0, "RPBE": 0.0}, {"member": "Mo(111)", "note": "MoO2I or MoO3 or SiO leaves as fast as its vapour pressure in the model allows at 550 to 650 °C in rev-vdW-DF2; 525 to 650 °C in optB88-vdW; 425 to 550 °C in RPBE. That rate is an upper bound, and the pressure can be several powers of ten off, so any etching, onset or end of growth there is unsure. In rev-vdW-DF2 MoO2I2's dose is over 10,000 times its vapour pressure at 50 to 75 °C, so it would probably just condense there. The model doesn't let it, so any growth there may be false. In rev-vdW-DF2 at 225 to 650 °C the cycles leave over 1.5 units of adsorbed oxide on each nm². Its crowding is from DFT's layers, which from 5 or 6 units a nm² are two storeys of linked oxide, so a real face may go on oxidising. Those curves are unsure among O*, and any oxyhalides keep their footprints. ", "rev-vdW-DF2": 0.0, "r²SCAN+rVV10": 0.0, "optB88-vdW": 0.0, "RPBE": 0.0}, {"member": "Mo(321)", "note": "In the model all sites are alike, and each fragment and top has the best place that was found, so on this face every site can act as the step's edge, and the terraces have no paths of their own. MoO3 or SiO leaves as fast as its vapour pressure in the model allows at 550 to 650 °C in rev-vdW-DF2; 550 to 650 °C in optB88-vdW; 425 to 525 °C in RPBE. That rate is an upper bound, and the pressure can be several powers of ten off, so any etching, onset or end of growth there is unsure. In rev-vdW-DF2 MoO2I2's dose is over 10,000 times its vapour pressure at 50 to 75 °C, so it would probably just condense there. The model doesn't let it, so any growth there may be false. Near or below the simulated amounts of O*, DFT's layers rebuild the face or react, so their saturation is unsure, and a real face may go on reacting.", "rev-vdW-DF2": 0.0, "r²SCAN+rVV10": 0.0, "optB88-vdW": 0.0, "RPBE": 0.0}], "agreement": {"margin": 25.0, "all methods but RPBE": {"on_each_member's_sign": {"agree": 0, "disagree": 0, "too_close_to_tell": 3}, "on_each_pair's_order": {"agree": 0, "disagree": 0, "too_close_to_tell": 3}}, "all methods": {"on_each_member's_sign": {"agree": 0, "disagree": 0, "too_close_to_tell": 3}, "on_each_pair's_order": {"agree": 0, "disagree": 0, "too_close_to_tell": 3}}, "r²SCAN+rVV10 against rev-vdW-DF2": {"on_each_member's_sign": {"agree": 0, "disagree": 0, "too_close_to_tell": 3}, "on_each_pair's_order": {"agree": 0, "disagree": 0, "too_close_to_tell": 3}, "mean_difference": 0.0, "mean_absolute_difference_as_percent_of_the_mean_size": null, "mean_absolute_difference_in_changes_between_members_as_percent_of_their_mean_size": null}, "optB88-vdW against rev-vdW-DF2": {"on_each_member's_sign": {"agree": 0, "disagree": 0, "too_close_to_tell": 3}, "on_each_pair's_order": {"agree": 0, "disagree": 0, "too_close_to_tell": 3}, "mean_difference": 0.0, "mean_absolute_difference_as_percent_of_the_mean_size": null, "mean_absolute_difference_in_changes_between_members_as_percent_of_their_mean_size": null}, "RPBE against rev-vdW-DF2": {"on_each_member's_sign": {"agree": 0, "disagree": 0, "too_close_to_tell": 3}, "on_each_pair's_order": {"agree": 0, "disagree": 0, "too_close_to_tell": 3}, "mean_difference": 0.0, "mean_absolute_difference_as_percent_of_the_mean_size": null, "mean_absolute_difference_in_changes_between_members_as_percent_of_their_mean_size": null}}}]}